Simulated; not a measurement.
{"formula": "Mo12Ge3Si", "space_group": "Pmmm", "property": "plasma frequency and Fermi velocity", "method": {"name": "r²SCAN", "program": "The DFT code and BoltzTraP2 26.3.1", "known_error": "In our tests on 28 metals, its plasma frequencies missed the measured ones by 13% in the median and were mostly too high, most of all in the magnets Fe and FeSn, at 1.7 and 2.6 times the measured."}, "notes": ["BoltzTraP2 interpolated the bands from 2555 irreducible k-points. The sums over the Fermi surface are at 300 K, without spin–orbit coupling. The plasma frequency is Drude's, unscreened. All electrons are taken to have one mean free path λ, which isn't calculated. Correlations that make electrons heavier are left out."], "structure": {"cell": {"a": 4.921, "b": 4.923, "c": 9.843}, "sites": [["Mo", "2m", 0, 0.2503, 0], ["Mo", "2n", 0, 0.2518, 0.5], ["Mo", "2s", 0.5, 0, 0.1253], ["Mo", "2s", 0.5, 0, 0.3762], ["Mo", "4x", 0.2514, 0.5, 0.2524], ["Ge", "1f", 0.5, 0.5, 0], ["Ge", "2q", 0, 0, 0.2502], ["Si", "1h", 0.5, 0.5, 0.5]], "relaxed_in": "r²SCAN", "starting_structure": "a guess, made by putting other elements into another crystal's structure, and relaxing or resizing it with learned potentials"}, "values": {"plasma_frequency_eV": 5.51, "rms_fermi_velocity_1e5_m_per_s": 6.09, "resistivity_times_mean_free_path_1e-16_ohm_m2": 10.1, "lowest_plasma_frequency_eV": 5.3, "highest_plasma_frequency_eV": 5.62, "resistivity_times_mean_free_path_along_best_axis_1e-16_ohm_m2": 9.62, "resistivity_times_mean_free_path_along_worst_axis_1e-16_ohm_m2": 11.2}, "ground_state": {"method": "r²SCAN", "program": "dft", "energy_above_hull_meV_per_atom": 0, "magnetic_order": "none"}, "notes_on_the_results": {"notes": ["The plasma frequency is 5.62 eV along a, 5.61 along b and 5.30 along c, with a root mean square of 5.51. On their own k-mesh, these sums have 0.47 states per eV and atom at the Fermi level.", "The resistivity times λ is 9.62 × 10⁻¹⁶ Ω m² along a, 9.63 along b and 11.2 along c, with a harmonic mean of 10.1."]}, "run_times": {"this_property": ["r²SCAN single point with band energies, 12 runs (16 atoms, 180 k-points): from 10 s (bands at 64 k-points) to 47 s (bands at 320 k-points) on 16 vCPUs (AMD EPYC), summing to 6.7 min.", "BoltzTraP2, band interpolation and Boltzmann transport, 5 runs (16 atoms, 10 bands): from 5 s (64 irreducible k-points) to 52 s (2,555 irreducible k-points) on 4 vCPUs, summing to 87 s.", "Together these used 1.9 vCPU-hours."]}}